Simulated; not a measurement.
{"fragment": "MoO", "formula": "MoO", "covered_by": "O*, about 14.5 a nm²", "face": "tetragonal MoSi₂(112)", "about": "Part of a network of reactions for the thermal atomic layer deposition of MoSi2 on itself. The slab was cut from the crystal at rev-vdW-DF2's lattice (a = 3.215, c = 7.867 Å), and is 8.3 Å thick, with its lowest 57% of atoms held and Si outermost. In rev-vdW-DF2 it had the lowest surface energy of 19 endings of 9 low-index faces that aren't polar, each in its smallest cell, at chemical potentials midway between those of the film's equilibria with its two neighbouring solids. In rev-vdW-DF2's tests of this slab with Cl, CO and an adatom, a finer k-mesh than the energies' moved an energy of adsorption by up to 0.02 eV (1.8%), a wider cell (where the site was the same) by 0.03 eV (2.3%), and more held layers by 0.09 eV (7.4%), where the percentages are of those energies' mean size. Its outer atoms shift off their symmetric places, in patterns that lie within 0.02 eV a cell of one another. The film is taken to be this form of the crystal, though it may grow in another, or be amorphous.", "method": "Plane-wave PAW DFT. rev-vdW-DF2 made the structures and vibrations, from starts that learned potentials proposed, and r²SCAN+rVV10, optB88-vdW and RPBE are single points on those structures. optB88-vdW is close kin to rev-vdW-DF2, so their agreement shows little. RPBE has no dispersion, so it binds large fragments too weakly, to the slab and to each other. A star marks what is adsorbed. Energies are electronic, with no zero-point energy unless they say so. PET-MAD ran with D3 dispersion.", "no_result": "In DFT no start left it on the surface with the layer and the slab whole, and with no bond to a spectator that would count here as another species. That doesn't show that it can't bind.", "run_times": ["a search for a fragment's layers with the learned potential PET-MAD (105 atoms): 2,355 s on 16 vCPUs (AMD EPYC).", "anneals by molecular dynamics, and relaxations with a learned potential, and not DFT (102 atoms): 101 s on one shared H100.", "relaxations with a learned potential, and not DFT, 2 runs (102 to 104 atoms): 1 to 3 s each on one shared H100.", "rev-vdW-DF2 relaxation of a slab, 6 runs (102 to 104 atoms): 59 to 405 s each on 16 vCPUs (AMD EPYC, Intel Xeon).", "rev-vdW-DF2 single point on a slab, with a search for lower electronic states, 3 runs (102 atoms): 20 to 209 s each on 16 vCPUs (AMD EPYC).", "a search for a fragment's poses with the learned potential PET-MAD (86 atoms): 172 s on 16 vCPUs (AMD EPYC).", "a search for a fragment's poses among spectators with the learned potential PET-MAD (104 atoms): 640 s on 16 vCPUs (AMD EPYC).", "r²SCAN+rVV10 single point on a slab, with a search for lower electronic states (102 atoms): 393 s on 16 vCPUs (Intel Xeon).", "optB88-vdW single point on a slab, with a search for lower electronic states (102 atoms): 81 s on 16 vCPUs (Intel Xeon).", "RPBE single point on a slab, with a search for lower electronic states (102 atoms): 66 s on 16 vCPUs (Intel Xeon)."]}